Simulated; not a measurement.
{"material": "P-3m1 SrMg₂Bi₂(0001) on R-3m Bi₂Te₂S(0001)", "family": "junctions of semiconductors and insulators", "design": {"substrate": "Bi2Te2S", "film": "SrMg2Bi2", "fit": 1}, "method": "One abrupt interface between two stoichiometric slabs in vacuum, at 0 K, with the film strained to the substrate. Indices are on the axes of each space group's standard setting. Each crystal was relaxed beforehand in r²SCAN+rVV10 in VASP. The learned potential PET-MAD ranked its faces and endings, and with D3 chose the arrangement, and but for magnetic metals and some other magnets set the film's thinning and inner displacements and each slab's far face, which DFT holds as they are. r²SCAN+rVV10 in our DFT code (PAW, 480 eV, dipole correction) relaxed up to 6 Å on each side of the interface, and the same atoms of each slab alone, for up to three pairs of endings. The values are those of the pair with the highest work of separation less the cost of its two cuts, which is the potential's less what the bare slabs gain in DFT. Band edges are those of the unstrained bulk crystals in HSE06, plus any spin–orbit shift, lined up by the atoms' potentials in each slab's middle, and followed to the interface along any field there. The spin–orbit shifts of Bi₂Te₂S and SrMg₂Bi₂ are HSE06's own, on that build. They're how far the whole zone's edges move, against the mean potential, when the coupling is turned on.", "check_against_measurements": {"summary": "The valence offsets were compared with published measurements on 103 pairs, whatever face was measured, and the conduction offsets on 40, many of them derived from measured gaps. They were 0.91 and 0.93 eV off (root mean square). Half of the valence offsets were within 0.38 eV, but 19 missed by over 1 eV, and the worst by 3.9 eV. Sorted afterwards, those with a face that is said to be made neutral by a partly filled plane, or with a warning of a field, did no better than predicting no change, and those with a gap of over 6 eV were about 1.2 eV off. The work and the dipole are unchecked. About a fifth of the library was added after this comparison: most of its magnets, ordered alloys and semimetals, every crystal of over 24 atoms, and those with Pr, Nd or a noble gas.", "properties": {"valence offset": {"bar": "missed, with a mean error in a change of 0.92 eV, against a bar of 0.35 and 1.76 for predicting no change", "least_change_taken_as_resolved": "0.95 eV"}, "conduction offset": {"bar": "missed, with a mean error in a change of 0.70 eV, against a bar of 0.35 and 1.42 for predicting no change", "least_change_taken_as_resolved": "0.95 eV"}}}, "known_limit": "Our DFT code often warns that a k-mesh, which is shifted off Γ, lacks the crystal's symmetry. For 107 bulk crystals with that warning, the HSE06 gaps were within 0.1 eV of VASP's. Its effect on the slabs is untested.", "warnings": ["Nothing tests how far the two crystals would react in time, or whether this interface could be grown. Other faces, endings or oxygen contents can give very different values."], "caution": "Some of these results are doubtful; see the notes after them.", "substrate": {"formula": "Bi2Te2S", "space_group": "R-3m", "lattice_lengths_A": [4.259, 4.259, 30.581], "face": "(0001)", "cells_in_the_ending": 1, "outer_planes_before_relaxing": "Te, Bi at 1.8 Å", "on_the_relaxed_bare_face": "each element's outermost atom lies at a depth of 0.0 Å for Te, 1.8 Å for Bi and 3.5 Å for S", "hse06_gap_eV": 0.14, "r2scan_rvv10_gap_without_spin_orbit_coupling_eV": 0.61, "spin_orbit_coupling_included": true, "bare_ionisation_energy_eV": 5.33, "bare_electron_affinity_eV": 5.2}, "film": {"formula": "SrMg2Bi2", "space_group": "P-3m1", "lattice_lengths_A": [4.796, 4.796, 7.939], "face": "(0001)", "cells_in_the_ending": 1, "outer_planes_before_relaxing": "Mg, Bi at 1.0 Å, Sr at 3.0 Å", "on_the_relaxed_bare_face": "each element's outermost atom lies at a depth of 0.0 Å for Mg, 0.5 Å for Bi and 2.6 Å for Sr", "note": "The lattice lengths are the unstrained crystal's, and the bare levels the strained film's.", "hse06_gap_eV": 0.48, "r2scan_rvv10_gap_without_spin_orbit_coupling_eV": 1.14, "spin_orbit_coupling_included": true, "bare_ionisation_energy_eV": 3.63, "bare_electron_affinity_eV": 3.15}, "fit": "3 cells of SrMg₂Bi₂(0001) on 4 of Bi₂Te₂S(0001), with [01-10] along [1-210], in 62.8 Å² and 105 atoms; the film is strained by +2.5% and +2.5% in the plane and −1.6% along its normal", "values": {"valence_offset_eV": null, "conduction_offset_eV": null, "work_of_separation_J_per_m2": 0.38, "shortest_distance_across_A": 3.08, "interface_dipole_eV": null, "alignment": null}, "standard_errors": {"valence_offset_eV": null, "conduction_offset_eV": null, "interface_dipole_eV": null}, "definitions": {"valence_offset_eV": "The film's valence edge less the substrate's.", "conduction_offset_eV": "The film's conduction edge less the substrate's.", "work_of_separation_J_per_m2": "The energy to part the interface into two relaxed slabs, with the film still strained.", "shortest_distance_across_A": "The shortest distance between an atom of the substrate and one of the film.", "interface_dipole_eV": "How far joining raises the film's levels against the substrate's, from where a common vacuum level puts them.", "standard_errors": "Rough allowances for tied endings, a field in a slab, charge in r²SCAN's bands or a semimetal's gap on the k-mesh. They aren't statistical, and leave out the method's own error."}, "search": ["the learned potential PET-MAD, with D3's dispersion, relaxed 32 placings, and has a work of separation of 0.44 J/m² for this one", "Bi₂Te₂S ends, before relaxing and in one cell of its face, in Te, Bi at 1.8 Å", "SrMg₂Bi₂ ends, before relaxing and in one cell of its face, in Mg, Bi at 1.0 Å, Sr at 3.0 Å"], "other_endings": [], "bonding": "shortest distance across 3.08 Å (Mg–Te, the film's atom first); contacts within 1.17 times their covalent radii and 0.7 Å of both atoms' shortest: Mg–Te 4.8 per nm² at 3.08–3.10 Å", "structure": {"cell_A": [[8.518, 0.0, 0.0], [-4.259, 7.377, 0.0], [0.0, 0.0, 64.8]], "symbols": "Te Bi S Bi Te Te Bi S Bi Te Te Bi S Bi Te Te Bi S Bi Te Te Bi S Bi Te Te Bi S Bi Te Te Bi S Bi Te Te Bi S Bi Te Te Bi S Bi Te Te Bi S Bi Te Te Bi S Bi Te Te Bi S Bi Te Mg Bi Sr Bi Mg Mg Bi Sr Bi Mg Mg Bi Sr Bi Mg Mg Bi Sr Bi Mg Mg Bi Sr Bi Mg Mg Bi Sr Bi Mg Mg Bi Sr Bi Mg Mg Bi Sr Bi Mg Mg Bi Sr Bi Mg", "substrate_atoms": 60, "positions_from_the_learned_potential_A": [[2.14, 3.69, 6.8], [2.13, 1.24, 8.57], [0.0, 2.46, 10.31], [2.13, 3.69, 12.04], [2.13, 1.23, 13.81], [-0.0, 2.46, 16.99], [0.0, 0.0, 18.77], [2.13, 1.23, 20.5], [-0.0, 2.46, 22.23], [0.0, 0.0, 24.01], [2.13, 1.23, 27.19], [0.0, 2.46, 28.96], [4.18, 7.38, 30.73], [2.12, 1.3, 32.39], [-0.01, 2.46, 34.21], [4.27, 0.0, 6.8], [0.01, 4.92, 8.57], [-2.12, 6.15, 10.31], [-0.0, 7.38, 12.04], [0.0, 4.92, 13.81], [-2.13, 6.15, 16.99], [-2.13, 3.69, 18.77], [-0.0, 4.92, 20.5], [-2.13, 6.15, 22.23], [-2.13, 3.69, 24.01], [-0.0, 4.92, 27.19], [-2.13, 6.15, 28.96], [-2.1, 3.75, 30.73], [-0.07, 4.88, 32.39], [-2.08, 6.08, 34.22], [-2.12, 3.69, 6.8], [6.39, 1.24, 8.57], [4.26, 2.46, 10.31], [6.39, 3.69, 12.04], [6.39, 1.23, 13.81], [4.26, 2.46, 16.99], [4.26, 0.0, 18.77], [6.39, 1.23, 20.5], [4.26, 2.46, 22.23], [4.26, 0.0, 24.01], [6.39, 1.23, 27.19], [4.26, 2.46, 28.96], [-0.0, 7.37, 30.71], [6.44, 1.19, 32.39], [4.17, 2.44, 34.22], [0.01, 0.0, 6.8], [4.26, 4.92, 8.57], [2.13, 6.15, 10.31], [4.26, 7.38, 12.04], [4.26, 4.92, 13.81], [2.13, 6.15, 16.99], [2.13, 3.69, 18.77], [4.26, 4.92, 20.5], [2.13, 6.15, 22.23], [2.13, 3.69, 24.01], [4.26, 4.92, 27.19], [2.13, 6.15, 28.96], [2.16, 3.62, 30.73], [4.25, 4.91, 32.46], [2.14, 6.22, 34.22], [5.69, 2.46, 58.0], [7.11, 0.0, 57.5], [0.01, 2.46, 55.42], [5.69, 2.46, 53.42], [2.85, 7.38, 52.5], [5.69, 2.46, 50.48], [7.11, 0.0, 49.56], [0.01, 2.46, 47.59], [5.69, 2.46, 45.61], [2.85, 7.38, 44.68], [5.69, 2.46, 42.67], [7.11, 0.0, 41.75], [0.01, 2.46, 39.75], [5.73, 2.46, 37.81], [2.84, 7.35, 36.97], [1.43, 4.92, 58.0], [2.85, 2.46, 57.5], [4.27, 4.92, 55.42], [1.43, 4.92, 53.42], [2.85, 2.46, 52.5], [1.43, 4.92, 50.48], [2.85, 2.46, 49.56], [4.27, 4.92, 47.59], [1.43, 4.92, 45.61], [2.85, 2.46, 44.68], [1.43, 4.92, 42.67], [2.85, 2.46, 41.75], [4.27, 4.92, 39.71], [1.41, 4.89, 37.81], [2.88, 2.46, 36.97], [1.43, 0.0, 58.0], [-1.41, 4.92, 57.5], [4.27, 0.0, 55.42], [1.43, 0.0, 53.42], [-1.41, 4.92, 52.5], [1.43, 0.0, 50.48], [-1.41, 4.92, 49.56], [4.27, 0.0, 47.59], [1.43, 0.0, 45.61], [-1.41, 4.92, 44.68], [1.43, 0.0, 42.67], [-1.41, 4.92, 41.75], [0.01, 7.37, 39.71], [1.41, 0.03, 37.81], [-1.42, 4.94, 36.96]], "relaxed_positions_A": [[2.14, 3.69, 6.8], [2.13, 1.24, 8.57], [0.0, 2.46, 10.31], [2.13, 3.69, 12.04], [2.13, 1.23, 13.81], [0.0, 2.46, 16.99], [0.0, 0.0, 18.77], [2.13, 1.23, 20.5], [0.0, 2.46, 22.23], [0.0, 0.0, 24.01], [2.13, 1.23, 27.19], [0.0, 2.46, 28.96], [4.19, 7.37, 30.71], [2.15, 1.31, 32.41], [-0.01, 2.46, 34.21], [4.27, 0.0, 6.8], [0.01, 4.92, 8.57], [-2.12, 6.15, 10.31], [0.0, 7.38, 12.04], [0.0, 4.92, 13.81], [-2.13, 6.15, 16.99], [-2.13, 3.69, 18.77], [0.0, 4.92, 20.5], [-2.13, 6.15, 22.23], [-2.13, 3.69, 24.01], [0.0, 4.92, 27.19], [-2.13, 6.15, 28.96], [-2.1, 3.75, 30.71], [-0.09, 4.91, 32.41], [-2.12, 6.14, 34.24], [-2.12, 3.69, 6.8], [6.39, 1.24, 8.57], [4.26, 2.46, 10.31], [6.39, 3.69, 12.04], [6.39, 1.23, 13.81], [4.26, 2.46, 16.99], [4.26, 0.0, 18.77], [6.39, 1.23, 20.5], [4.26, 2.46, 22.23], [4.26, 0.0, 24.01], [6.39, 1.23, 27.19], [4.26, 2.46, 28.96], [-0.0, 7.37, 30.68], [6.45, 1.17, 32.4], [4.23, 2.45, 34.24], [0.01, 0.0, 6.8], [4.26, 4.92, 8.57], [2.13, 6.15, 10.31], [4.26, 7.38, 12.04], [4.26, 4.92, 13.81], [2.13, 6.15, 16.99], [2.13, 3.69, 18.77], [4.26, 4.92, 20.5], [2.13, 6.15, 22.23], [2.13, 3.69, 24.01], [4.26, 4.92, 27.19], [2.13, 6.15, 28.96], [2.17, 3.63, 30.71], [4.25, 4.92, 32.46], [2.12, 6.17, 34.25], [5.69, 2.46, 58.01], [7.11, 0.0, 57.51], [0.02, 2.46, 55.43], [5.69, 2.46, 53.43], [2.85, 7.38, 52.51], [5.69, 2.46, 50.49], [7.11, 0.0, 49.57], [0.01, 2.46, 47.6], [5.69, 2.46, 45.62], [2.85, 7.38, 44.69], [5.69, 2.46, 42.68], [7.11, 0.0, 41.76], [0.01, 2.46, 39.81], [5.72, 2.46, 37.75], [2.85, 7.36, 37.01], [1.43, 4.92, 58.01], [2.85, 2.46, 57.51], [4.27, 4.92, 55.43], [1.43, 4.92, 53.43], [2.85, 2.46, 52.51], [1.43, 4.92, 50.49], [2.85, 2.46, 49.57], [4.27, 4.92, 47.6], [1.43, 4.92, 45.62], [2.85, 2.46, 44.69], [1.43, 4.92, 42.68], [2.85, 2.46, 41.76], [4.27, 4.92, 39.77], [1.41, 4.89, 37.74], [2.87, 2.46, 37.0], [1.43, 0.0, 58.01], [-1.41, 4.92, 57.51], [4.27, 0.0, 55.43], [1.43, 0.0, 53.43], [-1.41, 4.92, 52.51], [1.43, 0.0, 50.49], [-1.41, 4.92, 49.57], [4.27, 0.0, 47.6], [1.43, 0.0, 45.62], [-1.41, 4.92, 44.69], [1.43, 0.0, 42.68], [-1.41, 4.92, 41.76], [0.01, 7.38, 39.77], [1.42, 0.03, 37.76], [-1.42, 4.94, 37.0]], "largest_force_eV_per_A": 0.012}, "notes_on_the_results": {"warnings": ["Spin–orbit coupling may close or invert Bi₂Te₂S's gap, so its edges may be out by a few tenths of an eV.", "The comparison with measurements had no search of the whole zone, and took every spin–orbit shift from r²SCAN, so it doesn't test how the edges of Bi₂Te₂S and SrMg₂Bi₂ are found here."], "why_null": "Values of valence_offset_eV, conduction_offset_eV, interface_dipole_eV and alignment that aren't known to be sound are left out."}, "run_times": ["structure search with the learned potential PET-MAD and D3 (105 atoms): 88 s on 16 vCPUs (Intel Xeon).", "r²SCAN+rVV10 potentials and edges of a bulk crystal in our DFT code, 2 runs (5 atoms): 5 to 14 s each on 16 vCPUs (AMD EPYC).", "HSE06 band edges of a bulk crystal in our DFT code, 2 runs (5 atoms): 10 to 16 s each on 16 vCPUs (AMD EPYC).", "r²SCAN+rVV10 relaxation of a slab in our DFT code, 3 runs (45 to 105 atoms): 25 to 212 s each on 16 vCPUs (AMD EPYC).", "r²SCAN+rVV10 single point of a slab in our DFT code, 3 runs (45 to 105 atoms): 34 to 235 s each on 16 vCPUs (AMD EPYC).", "HSE06 band edges of Bi₂Te₂S, at listed points and over the zone, in our DFT code (5 atoms): 21 s on 16 vCPUs (Intel Xeon).", "HSE06 band edges of Bi₂Te₂S over the zone, without and with spin–orbit coupling, each started from r²SCAN, in our DFT code (5 atoms): 418 s on 16 vCPUs (Intel Xeon).", "HSE06 band edges of SrMg₂Bi₂, at listed points and over the zone, in our DFT code (5 atoms): 22 s on 16 vCPUs (Intel Xeon).", "HSE06 band edges of SrMg₂Bi₂ over the zone, without and with spin–orbit coupling, each started from r²SCAN, in our DFT code (5 atoms): 219 s on 16 vCPUs (Intel Xeon)."]}